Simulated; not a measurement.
{"material": "Pnma GdAlO₃(001) on F-43m GaSb(110)", "family": "junctions of semiconductors and insulators", "design": {"substrate": "GaSb", "film": "GdAlO3", "fit": 1}, "method": "One abrupt interface between two stoichiometric slabs in vacuum, at 0 K, with the film strained to the substrate. Indices are on the axes of each space group's standard setting. Each crystal was relaxed beforehand in r²SCAN+rVV10 in VASP. The learned potential PET-MAD ranked its faces and endings, and with D3 chose the arrangement, and but for magnetic metals and some other magnets set the film's thinning and inner displacements and each slab's far face, which DFT holds as they are. r²SCAN+rVV10 in our DFT code (PAW, 480 eV, dipole correction) relaxed up to 6 Å on each side of the interface, and the same atoms of each slab alone, for up to three pairs of endings. The values are those of the pair with the highest work of separation less the cost of its two cuts, which is the potential's less what the bare slabs gain in DFT. Band edges are those of the unstrained bulk crystals in HSE06, plus any spin–orbit shift from r²SCAN in VASP, lined up by the atoms' potentials in each slab's middle, and followed to the interface along any field there.", "check_against_measurements": {"summary": "The valence offsets were compared with published measurements on 103 pairs, whatever face was measured, and the conduction offsets on 40, many of them derived from measured gaps. They were 0.91 and 0.93 eV off (root mean square). Half of the valence offsets were within 0.38 eV, but 19 missed by over 1 eV, and the worst by 3.9 eV. Sorted afterwards, those with a face that is said to be made neutral by a partly filled plane, or with a warning of a field, did no better than predicting no change, and those with a gap of over 6 eV were about 1.2 eV off. The work and the dipole are unchecked. About a fifth of the library was added after this comparison: most of its magnets, ordered alloys and semimetals, every crystal of over 24 atoms, and those with Pr, Nd or a noble gas.", "properties": {"valence offset": {"bar": "missed, with a mean error in a change of 0.92 eV, against a bar of 0.35 and 1.76 for predicting no change", "least_change_taken_as_resolved": "0.95 eV"}, "conduction offset": {"bar": "missed, with a mean error in a change of 0.70 eV, against a bar of 0.35 and 1.42 for predicting no change", "least_change_taken_as_resolved": "0.95 eV"}}}, "known_limit": "Where our DFT code holds a lanthanide's 4f shell in the core, it uses pslibrary's PAW files with an added f projector. That projector was set by agreement with VASP, so a repeat in VASP isn't wholly independent. Our DFT code often warns that a k-mesh, which is shifted off Γ, lacks the crystal's symmetry. For 107 bulk crystals with that warning, the HSE06 gaps were within 0.1 eV of VASP's. Its effect on the slabs is untested.", "warnings": ["The 4f electrons of Gd are held in the core, as for a trivalent atom, by pslibrary's PAW files with an added f projector that was set by agreement with VASP.", "Nothing tests how far the two crystals would react in time, or whether this interface could be grown. Other faces, endings or oxygen contents can give very different values."], "caution": "Some of these results are doubtful; see the notes after them.", "substrate": {"formula": "GaSb", "space_group": "F-43m", "lattice_lengths_A": [6.11, 6.11, 6.11], "face": "(110)", "cells_in_the_ending": 1, "outer_planes_before_relaxing": "GaSb, GaSb at 2.2 Å", "on_the_relaxed_bare_face": "each element's outermost atom lies at a depth of 0.0 Å for Sb and 0.8 Å for Ga", "hse06_gap_eV": 0.61, "r2scan_rvv10_gap_without_spin_orbit_coupling_eV": 0.49, "spin_orbit_coupling_included": true, "bare_ionisation_energy_eV": 4.57, "bare_electron_affinity_eV": 3.95}, "film": {"formula": "GdAlO3", "space_group": "Pnma", "lattice_lengths_A": [5.278, 7.403, 5.214], "face": "(001)", "cells_in_the_ending": 1, "outer_planes_before_relaxing": "O₂, O at 0.7 Å, Gd₂Al₂ at 1.1 Å, O at 1.5 Å", "on_the_relaxed_bare_face": "each element's outermost atom lies at a depth of 0.0 Å for O, 0.8 Å for Gd and 1.0 Å for Al", "note": "The lattice lengths are the unstrained crystal's, and the bare levels the strained film's.", "hse06_gap_eV": 6.84, "r2scan_rvv10_gap_without_spin_orbit_coupling_eV": 5.81, "spin_orbit_coupling_included": true, "bare_ionisation_energy_eV": 7.58, "bare_electron_affinity_eV": 0.75}, "fit": "2 cells of GdAlO₃(001) on 3 of GaSb(110), with [010] along [1-1-2], in 79.2 Å² and 206 atoms; the film is strained by +1.1% and +0.2% in the plane and −0.5% along its normal", "values": {"valence_offset_eV": -3.23, "conduction_offset_eV": 2.99, "work_of_separation_J_per_m2": 0.76, "shortest_distance_across_A": 1.88, "interface_dipole_eV": -0.21, "alignment": "straddling (type I), with the lower conduction edge in GaSb and the higher valence edge in GaSb"}, "standard_errors": {}, "definitions": {"valence_offset_eV": "The film's valence edge less the substrate's.", "conduction_offset_eV": "The film's conduction edge less the substrate's.", "work_of_separation_J_per_m2": "The energy to part the interface into two relaxed slabs, with the film still strained.", "shortest_distance_across_A": "The shortest distance between an atom of the substrate and one of the film.", "interface_dipole_eV": "How far joining raises the film's levels against the substrate's, from where a common vacuum level puts them."}, "search": ["the learned potential PET-MAD, with D3's dispersion, relaxed 64 placings of 2 pairs of endings, and has a work of separation of 0.73 J/m² for this one", "GaSb ends, before relaxing and in one cell of its face, in GaSb, GaSb at 2.2 Å", "GdAlO₃ ends, before relaxing and in one cell of its face, in O₂, O at 0.7 Å, Gd₂Al₂ at 1.1 Å, O at 1.5 Å", "the potential has no spin, and was given Y in place of Gd"], "other_endings": ["in the same DFT with GdAlO₃ ending in O, O at 0.4 Å, O at 1.1 Å, Gd₂Al₂ at 1.5 Å (the cut goes through a plane of O₂, and leaves it partly filled, with O), which ranks 0.11 J/m² behind: valence offset −4.04 eV, conduction offset +2.18 eV, dipole −0.54 eV and work of separation 0.80 J/m², with a bare ionisation energy of 8.07 eV for GdAlO₃ and O–Ga nearest across (its joined cell's furthest atom, of O, moved 0.89 Å)"], "bonding": "shortest distance across 1.88 Å (O–Ga, the film's atom first); contacts within 1.17 times their covalent radii and 0.7 Å of both atoms' shortest: O–Ga 2.5 per nm² at 1.88–1.95 Å, Gd–Sb 5.1 per nm² at 3.09–3.59 Å", "structure": {"cell_A": [[4.32, 6.11, 0.0], [-8.64, 6.11, 0.0], [0.0, 0.0, 56.0]], "symbols": "Ga Sb Ga Sb Ga Sb Ga Sb Ga Sb Ga Sb Ga Sb Ga Sb Ga Sb Ga Sb Ga Sb Ga Sb Ga Sb Ga Sb Ga Sb Ga Sb Ga Sb Ga Sb Ga Sb Ga Sb Ga Sb Ga Sb Ga Sb Ga Sb Ga Sb Ga Sb Ga Sb Ga Sb Ga Sb Ga Sb Ga Sb Ga Sb Ga Sb O O O Gd Al Al Gd O O O O O O Gd Al Al Gd O O O O O O Gd Al Al Gd O O O O O O Gd Al Al Gd O O O O O O Gd Al Al Gd O O O O O O Gd Al Al Gd O O O O O O Gd Al Al Gd O O O O O O Gd Al Al Gd O O O O O O Gd Al Al Gd O O O O O O Gd Al Al Gd O O O O O O Gd Al Al Gd O O O O O O Gd Al Al Gd O O O O O O Gd Al Al Gd O O O O O O Gd Al Al Gd O O O", "substrate_atoms": 66, "positions_from_the_learned_potential_A": [[-0.01, 6.57, 8.2], [-2.17, 7.85, 7.42], [-2.16, 9.14, 9.76], [-4.32, 4.57, 9.89], [-4.32, 6.12, 12.03], [-2.16, 7.66, 12.0], [-2.16, 9.16, 14.18], [-4.32, 10.69, 14.18], [-4.32, 6.11, 16.34], [-2.16, 7.64, 16.34], [-2.16, 9.16, 18.5], [-4.32, 10.69, 18.5], [-4.32, 6.11, 20.66], [-2.16, 7.64, 20.66], [-2.16, 9.16, 22.82], [-4.32, 10.69, 22.82], [-4.34, 6.12, 24.98], [-2.14, 7.6, 24.95], [-2.14, 9.14, 27.09], [-4.35, 10.52, 26.96], [-4.34, 6.24, 29.15], [-2.24, 7.88, 29.36], [-4.33, 6.57, 8.2], [-6.49, 7.85, 7.42], [-6.48, 9.14, 9.76], [-4.32, 10.68, 9.89], [0.0, 0.01, 12.03], [-6.48, 7.66, 12.0], [-6.48, 9.16, 14.18], [0.0, 4.58, 14.18], [0.0, 0.0, 16.34], [-6.48, 7.64, 16.34], [2.16, 3.05, 18.5], [0.0, 4.58, 18.5], [0.0, 0.0, 20.66], [-6.48, 7.64, 20.66], [-6.48, 9.16, 22.82], [0.0, 4.58, 22.82], [4.29, 6.12, 24.94], [-6.51, 7.64, 25.01], [2.04, 3.03, 27.22], [-0.03, 4.66, 27.27], [0.08, 0.15, 28.72], [-6.56, 7.71, 29.46], [-0.01, 0.46, 8.2], [-2.17, 1.74, 7.42], [-2.16, 3.03, 9.76], [0.0, 4.57, 9.89], [0.0, 6.12, 12.03], [-2.16, 1.55, 12.0], [-2.16, 3.05, 14.18], [-4.32, 4.58, 14.18], [0.0, 6.11, 16.34], [2.16, 7.64, 16.34], [-2.16, 3.05, 18.5], [-4.32, 4.58, 18.5], [0.0, 6.11, 20.66], [2.16, 7.64, 20.66], [-2.16, 3.05, 22.82], [-4.32, 4.58, 22.82], [0.02, 6.08, 25.03], [-2.17, 1.55, 24.97], [-2.13, 3.1, 27.1], [-4.32, 4.57, 27.12], [-0.03, 6.51, 29.27], [-2.01, 1.54, 29.16], [1.87, 5.61, 48.57], [-0.45, 2.33, 48.58], [2.04, 3.02, 47.99], [2.01, 7.63, 47.76], [0.91, 1.59, 47.59], [3.02, 4.57, 47.59], [0.13, 4.37, 47.78], [0.09, 8.99, 47.5], [-0.07, 6.46, 46.68], [-1.9, 3.88, 46.68], [2.13, 4.92, 46.05], [0.29, 2.32, 46.05], [2.19, 7.5, 45.54], [-2.01, 5.89, 45.2], [-1.17, 3.0, 45.12], [0.99, 6.06, 45.12], [4.03, 6.2, 45.03], [-0.19, 4.61, 44.7], [-0.08, 7.22, 44.06], [-2.61, 3.63, 44.05], [2.07, 5.71, 43.57], [-0.48, 2.1, 43.58], [1.97, 3.08, 42.93], [1.86, 7.74, 42.6], [0.99, 1.48, 42.54], [3.15, 4.53, 42.54], [0.12, 4.37, 42.49], [0.01, 9.04, 42.15], [-0.06, 6.42, 41.47], [-1.9, 3.88, 41.45], [2.1, 4.89, 41.01], [0.26, 2.35, 41.03], [2.17, 7.51, 40.34], [-2.04, 5.9, 40.0], [-1.17, 3.0, 39.95], [0.99, 6.06, 39.95], [4.02, 6.21, 39.89], [-0.18, 4.61, 39.55], [-0.12, 7.22, 38.88], [-2.6, 3.65, 38.86], [2.04, 5.69, 38.42], [-0.44, 2.12, 38.44], [1.97, 3.08, 37.74], [1.86, 7.74, 37.41], [0.99, 1.48, 37.35], [3.15, 4.53, 37.35], [0.12, 4.37, 37.3], [0.01, 9.04, 36.96], [-0.08, 6.41, 36.29], [-1.86, 3.9, 36.3], [2.07, 4.91, 35.81], [0.27, 2.37, 35.82], [2.21, 7.48, 35.17], [-2.06, 5.9, 34.86], [-1.19, 3.0, 34.78], [1.0, 6.06, 34.76], [4.06, 6.19, 34.74], [-0.18, 4.6, 34.31], [-0.08, 7.2, 33.75], [-2.66, 3.67, 33.8], [2.17, 5.7, 33.04], [-0.49, 2.12, 33.16], [1.92, 3.04, 32.46], [1.8, 7.88, 32.18], [0.98, 1.43, 32.38], [-5.2, 10.67, 32.3], [0.01, 4.38, 32.13], [-0.13, 9.06, 31.89], [0.01, 6.4, 31.22], [-1.9, 3.84, 31.36], [-2.45, 8.66, 48.57], [-4.77, 5.38, 48.58], [-2.28, 6.08, 47.99], [-2.31, 10.68, 47.76], [-3.41, 4.64, 47.59], [-1.3, 7.63, 47.59], [-4.19, 7.43, 47.78], [-4.23, 12.04, 47.5], [-4.39, 9.52, 46.68], [-6.22, 6.93, 46.68], [-2.19, 7.97, 46.05], [-4.03, 5.38, 46.05], [-2.13, 10.56, 45.54], [-6.33, 8.95, 45.2], [-5.49, 6.06, 45.12], [-3.33, 9.12, 45.12], [-0.29, 9.26, 45.03], [-4.51, 7.66, 44.7], [-4.4, 10.27, 44.06], [-6.93, 6.68, 44.05], [-2.25, 8.76, 43.57], [-4.8, 5.16, 43.58], [-2.35, 6.14, 42.93], [-2.46, 10.8, 42.6], [-3.33, 4.53, 42.54], [-1.17, 7.59, 42.54], [-4.2, 7.43, 42.49], [-4.31, 12.09, 42.15], [-4.38, 9.48, 41.47], [-6.22, 6.94, 41.45], [-2.22, 7.95, 41.01], [-4.06, 5.41, 41.03], [-2.15, 10.56, 40.34], [-6.36, 8.96, 40.0], [-5.49, 6.06, 39.95], [-3.33, 9.11, 39.95], [-0.3, 9.27, 39.89], [-4.51, 7.66, 39.55], [-4.44, 10.28, 38.88], [-6.92, 6.71, 38.86], [-2.28, 8.75, 38.42], [-4.76, 5.18, 38.44], [-2.35, 6.14, 37.74], [-2.46, 10.8, 37.41], [-3.33, 4.53, 37.35], [-1.17, 7.59, 37.35], [-4.2, 7.43, 37.3], [-4.31, 12.09, 36.96], [-4.4, 9.46, 36.34], [-6.19, 6.95, 36.31], [-2.23, 7.96, 35.8], [-4.05, 5.41, 35.84], [-2.2, 10.59, 35.22], [-6.32, 8.96, 34.86], [-5.51, 6.05, 34.77], [-3.33, 9.13, 34.78], [-0.35, 9.31, 34.67], [-4.47, 7.64, 34.38], [-4.54, 10.22, 33.9], [-6.88, 6.88, 33.83], [-2.32, 8.74, 33.16], [-4.87, 5.14, 33.29], [-2.41, 6.22, 32.6], [-2.12, 10.44, 31.68], [-3.36, 4.58, 32.13], [-1.1, 7.51, 32.27], [-4.23, 7.55, 32.17], [-8.27, 5.93, 31.85], [-4.24, 9.56, 31.29], [-4.47, 5.52, 30.89]], "relaxed_positions_A": [[-0.01, 6.57, 8.2], [-2.17, 7.85, 7.42], [-2.16, 9.14, 9.76], [-4.32, 4.57, 9.89], [-4.32, 6.12, 12.03], [-2.16, 7.66, 12.0], [-2.16, 9.16, 14.18], [-4.32, 10.69, 14.18], [-4.32, 6.11, 16.34], [-2.16, 7.64, 16.34], [-2.16, 9.16, 18.5], [-4.32, 10.69, 18.5], [-4.32, 6.11, 20.66], [-2.16, 7.64, 20.66], [-2.16, 9.16, 22.82], [-4.32, 10.69, 22.82], [-4.34, 6.12, 24.98], [-2.13, 7.59, 24.95], [-2.14, 9.14, 27.05], [-4.37, 10.49, 26.95], [-4.32, 6.21, 29.16], [-2.26, 7.91, 29.35], [-4.33, 6.57, 8.2], [-6.49, 7.85, 7.42], [-6.48, 9.14, 9.76], [-4.32, 10.68, 9.89], [0.0, 0.01, 12.03], [-6.48, 7.66, 12.0], [-6.48, 9.16, 14.18], [0.0, 4.58, 14.18], [0.0, 0.0, 16.34], [-6.48, 7.64, 16.34], [2.16, 3.05, 18.5], [0.0, 4.58, 18.5], [0.0, 0.0, 20.66], [-6.48, 7.64, 20.66], [-6.48, 9.16, 22.82], [0.0, 4.58, 22.82], [4.28, 6.12, 24.94], [-6.52, 7.63, 25.01], [2.02, 3.02, 27.21], [-0.03, 4.66, 27.28], [0.05, 0.1, 28.71], [-6.58, 7.64, 29.44], [-0.01, 0.46, 8.2], [-2.17, 1.74, 7.42], [-2.16, 3.03, 9.76], [0.0, 4.57, 9.89], [0.0, 6.12, 12.03], [-2.16, 1.55, 12.0], [-2.16, 3.05, 14.18], [-4.32, 4.58, 14.18], [0.0, 6.11, 16.34], [2.16, 7.64, 16.34], [-2.16, 3.05, 18.5], [-4.32, 4.58, 18.5], [0.0, 6.11, 20.66], [2.16, 7.64, 20.66], [-2.16, 3.05, 22.82], [-4.32, 4.58, 22.82], [0.03, 6.06, 25.03], [-2.18, 1.54, 24.96], [-2.12, 3.1, 27.06], [-4.31, 4.57, 27.12], [-0.05, 6.55, 29.24], [-2.02, 1.53, 29.12], [1.88, 5.62, 48.6], [-0.44, 2.34, 48.6], [2.06, 3.04, 48.01], [2.02, 7.64, 47.79], [0.92, 1.6, 47.62], [3.03, 4.59, 47.62], [0.14, 4.39, 47.81], [0.1, 9.0, 47.52], [-0.06, 6.48, 46.71], [-1.89, 3.89, 46.71], [2.14, 4.93, 46.08], [0.3, 2.34, 46.08], [2.2, 7.52, 45.57], [-1.99, 5.91, 45.23], [-1.16, 3.02, 45.15], [1.0, 6.08, 45.14], [4.04, 6.22, 45.06], [-0.18, 4.62, 44.72], [-0.07, 7.23, 44.08], [-2.6, 3.64, 44.08], [2.08, 5.72, 43.6], [-0.46, 2.12, 43.6], [1.99, 3.1, 42.96], [1.87, 7.76, 42.62], [1.0, 1.49, 42.57], [3.16, 4.55, 42.57], [0.13, 4.39, 42.51], [0.02, 9.05, 42.17], [-0.05, 6.44, 41.5], [-1.89, 3.9, 41.48], [2.11, 4.91, 41.04], [0.27, 2.37, 41.06], [2.18, 7.52, 40.37], [-2.03, 5.92, 40.03], [-1.16, 3.02, 39.97], [1.0, 6.07, 39.97], [4.03, 6.23, 39.92], [-0.17, 4.62, 39.58], [-0.11, 7.24, 38.9], [-2.59, 3.67, 38.88], [2.05, 5.71, 38.45], [-0.43, 2.14, 38.47], [1.99, 3.1, 37.77], [1.87, 7.76, 37.43], [1.0, 1.49, 37.38], [3.16, 4.55, 37.38], [0.13, 4.39, 37.32], [0.02, 9.05, 36.98], [-0.08, 6.45, 36.3], [-1.88, 3.91, 36.31], [2.1, 4.96, 35.85], [0.26, 2.37, 35.86], [2.19, 7.52, 35.15], [-2.07, 5.93, 34.86], [-1.18, 3.01, 34.8], [1.03, 6.07, 34.78], [4.1, 6.2, 34.72], [-0.14, 4.59, 34.4], [-0.08, 7.16, 33.74], [-2.6, 3.71, 33.78], [2.16, 5.69, 33.12], [-0.44, 2.15, 33.2], [1.93, 3.1, 32.43], [1.83, 7.87, 32.17], [0.99, 1.47, 32.33], [-5.24, 10.65, 32.29], [-0.04, 4.45, 32.18], [-0.12, 9.08, 31.92], [0.04, 6.45, 31.18], [-1.92, 3.84, 31.31], [-2.44, 8.68, 48.6], [-4.76, 5.4, 48.6], [-2.26, 6.09, 48.01], [-2.3, 10.7, 47.79], [-3.4, 4.66, 47.62], [-1.29, 7.64, 47.62], [-4.18, 7.44, 47.81], [-4.22, 12.06, 47.52], [-4.38, 9.53, 46.71], [-6.21, 6.95, 46.71], [-2.18, 7.99, 46.08], [-4.02, 5.39, 46.08], [-2.12, 10.57, 45.57], [-6.31, 8.96, 45.23], [-5.48, 6.07, 45.15], [-3.32, 9.13, 45.14], [-0.28, 9.27, 45.06], [-4.5, 7.68, 44.72], [-4.39, 10.29, 44.08], [-6.92, 6.7, 44.08], [-2.24, 8.78, 43.6], [-4.78, 5.17, 43.6], [-2.33, 6.15, 42.96], [-2.45, 10.81, 42.62], [-3.32, 4.55, 42.57], [-1.16, 7.6, 42.57], [-4.19, 7.44, 42.51], [-4.3, 12.11, 42.17], [-4.37, 9.49, 41.5], [-6.21, 6.95, 41.48], [-2.21, 7.96, 41.04], [-4.05, 5.42, 41.06], [-2.14, 10.58, 40.37], [-6.35, 8.97, 40.03], [-5.48, 6.07, 39.97], [-3.32, 9.13, 39.97], [-0.29, 9.28, 39.92], [-4.49, 7.68, 39.58], [-4.43, 10.29, 38.9], [-6.91, 6.72, 38.88], [-2.27, 8.76, 38.45], [-4.75, 5.19, 38.47], [-2.33, 6.15, 37.77], [-2.45, 10.81, 37.43], [-3.32, 4.55, 37.38], [-1.16, 7.6, 37.38], [-4.19, 7.44, 37.32], [-4.3, 12.11, 36.98], [-4.4, 9.5, 36.34], [-6.22, 6.97, 36.29], [-2.22, 8.01, 35.85], [-4.07, 5.42, 35.89], [-2.22, 10.63, 35.19], [-6.34, 8.99, 34.85], [-5.48, 6.06, 34.78], [-3.32, 9.14, 34.8], [-0.3, 9.31, 34.69], [-4.42, 7.63, 34.43], [-4.51, 10.2, 33.86], [-6.79, 6.88, 33.72], [-2.3, 8.73, 33.18], [-4.79, 5.15, 33.33], [-2.37, 6.21, 32.56], [-2.15, 10.49, 31.74], [-3.35, 4.59, 32.12], [-1.09, 7.52, 32.26], [-4.25, 7.56, 32.18], [-8.36, 5.98, 31.86], [-4.25, 9.59, 31.26], [-4.48, 5.51, 30.9]], "largest_force_eV_per_A": 0.07}, "notes_on_the_results": {"warnings": ["In the slab of GdAlO₃, the elements' potentials have shifted from the bulk's by amounts that differ by 0.27 eV, and their mean places its edges.", "The joined cell has rearranged, moving an atom of O in GdAlO₃ by 2.3 Å, and another search could end elsewhere."]}, "run_times": ["structure search with the learned potential PET-MAD and D3 (206 atoms): 879 s on 16 vCPUs (AMD EPYC).", "r²SCAN+rVV10 potentials and edges of a bulk crystal in our DFT code (2 atoms): 4 s on 16 vCPUs (AMD EPYC).", "HSE06 band edges of a bulk crystal in our DFT code (2 atoms): 8 s on 16 vCPUs (AMD EPYC).", "r²SCAN+rVV10 potentials and edges of a bulk crystal in our DFT code (20 atoms): 5 s on 16 vCPUs (AMD EPYC).", "HSE06 band edges of a bulk crystal in our DFT code (20 atoms): 28 s on 16 vCPUs (AMD EPYC).", "r²SCAN+rVV10 relaxation of a slab in our DFT code, 5 runs (140 to 206 atoms): 519 to 4,680 s each on 16 vCPUs (AMD EPYC, Intel Xeon).", "r²SCAN+rVV10 single point of a slab in our DFT code, 4 runs (140 to 206 atoms): 117 to 3,935 s each on 16 vCPUs (AMD EPYC).", "r²SCAN+rVV10 relaxation of a slab in our DFT code (66 atoms): 65 s on 16 vCPUs (AMD EPYC).", "r²SCAN+rVV10 single point of a slab in our DFT code (66 atoms): 55 s on 16 vCPUs (Intel Xeon)."]}